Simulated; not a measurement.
{"material": "C2/c Al₂Ge₂O₇(100) on P-1 In₄Sn₃O₁₂(001)", "family": "junctions of semiconductors and insulators", "design": {"substrate": "In4Sn3O12", "film": "Al2Ge2O7", "fit": 1}, "method": "One abrupt interface between two stoichiometric slabs in vacuum, at 0 K, with the film strained to the substrate. Indices are on the axes of each space group's standard setting. Each crystal was relaxed beforehand in r²SCAN+rVV10 in VASP. The learned potential PET-MAD ranked its faces and endings, and with D3 chose the arrangement, and but for magnetic metals and some other magnets set the film's thinning and inner displacements and each slab's far face, which DFT holds as they are. r²SCAN+rVV10 in our DFT code (PAW, 480 eV, dipole correction) relaxed up to 6 Å on each side of the interface, and the same atoms of each slab alone, for up to three pairs of endings. The values are those of the pair with the highest work of separation less the cost of its two cuts, which is the potential's less what the bare slabs gain in DFT. Band edges are those of the unstrained bulk crystals in HSE06, plus any spin–orbit shift from r²SCAN in VASP, lined up by the atoms' potentials in each slab's middle, and followed to the interface along any field there.", "check_against_measurements": {"summary": "The valence offsets were compared with published measurements on 103 pairs, whatever face was measured, and the conduction offsets on 40, many of them derived from measured gaps. They were 0.91 and 0.93 eV off (root mean square). Half of the valence offsets were within 0.38 eV, but 19 missed by over 1 eV, and the worst by 3.9 eV. Sorted afterwards, those with a face that is said to be made neutral by a partly filled plane, or with a warning of a field, did no better than predicting no change, and those with a gap of over 6 eV were about 1.2 eV off. The work and the dipole are unchecked. About a fifth of the library was added after this comparison: most of its magnets, ordered alloys and semimetals, every crystal of over 24 atoms, and those with Pr, Nd or a noble gas.", "properties": {"valence offset": {"bar": "missed, with a mean error in a change of 0.92 eV, against a bar of 0.35 and 1.76 for predicting no change", "least_change_taken_as_resolved": "0.95 eV"}, "conduction offset": {"bar": "missed, with a mean error in a change of 0.70 eV, against a bar of 0.35 and 1.42 for predicting no change", "least_change_taken_as_resolved": "0.95 eV"}}}, "warnings": ["Only those faces of In₄Sn₃O₁₂ that have small cells were tried, so it may have one of lower energy.", "In₄Sn₃O₁₂ is an ordered cell, which stands for a crystal whose mixed atoms are usually disordered.", "Nothing tests how far the two crystals would react in time, or whether this interface could be grown. Other faces, endings or oxygen contents can give very different values."], "caution": "Some of these results are doubtful; see the notes after them.", "substrate": {"formula": "In4Sn3O12", "space_group": "P-1", "lattice_lengths_A": [6.178, 6.266, 12.492], "face": "(001)", "cells_in_the_ending": 1, "outer_planes_before_relaxing": "InO₂, SnO at 0.7 Å, O at 1.5 Å, InO at 1.9 Å", "on_the_relaxed_bare_face": "each element's outermost atom lies at a depth of 0.0 Å for O, 0.4 Å for In and 1.2 Å for Sn", "hse06_gap_eV": 2.78, "r2scan_rvv10_gap_without_spin_orbit_coupling_eV": 1.78, "spin_orbit_coupling_included": true, "bare_ionisation_energy_eV": 8.27, "bare_electron_affinity_eV": 5.49}, "film": {"formula": "Al2Ge2O7", "space_group": "C2/c", "lattice_lengths_A": [7.105, 7.725, 9.703], "face": "(100)", "cells_in_the_ending": 1, "outer_planes_before_relaxing": "O₄, Ge₂ at 0.3 Å, Al₂ at 0.8 Å, O₂ at 1.3 Å (the cut goes through a plane of Ge₄O₄, and leaves it partly filled, with Ge₂)", "on_the_relaxed_bare_face": "each element's outermost atom lies at a depth of 0.0 Å for O, 0.8 Å for Ge and 0.9 Å for Al", "note": "The lattice lengths are the unstrained crystal's, and the bare levels the strained film's.", "hse06_gap_eV": 5.66, "r2scan_rvv10_gap_without_spin_orbit_coupling_eV": 4.42, "spin_orbit_coupling_included": true, "bare_ionisation_energy_eV": 9.54, "bare_electron_affinity_eV": 3.88}, "fit": "1 cell of Al₂Ge₂O₇(100) on 2 of In₄Sn₃O₁₂(001), with [010] along [110], in 76.4 Å² and 284 atoms; the film is strained by +4.4% and −2.4% in the plane and −1.0% along its normal", "values": {"valence_offset_eV": 0.93, "conduction_offset_eV": 3.81, "work_of_separation_J_per_m2": 1.45, "shortest_distance_across_A": 1.75, "interface_dipole_eV": 2.2, "alignment": "staggered (type II), with the lower conduction edge in In₄Sn₃O₁₂ and the higher valence edge in Al₂Ge₂O₇"}, "standard_errors": {}, "definitions": {"valence_offset_eV": "The film's valence edge less the substrate's.", "conduction_offset_eV": "The film's conduction edge less the substrate's.", "work_of_separation_J_per_m2": "The energy to part the interface into two relaxed slabs, with the film still strained.", "shortest_distance_across_A": "The shortest distance between an atom of the substrate and one of the film.", "interface_dipole_eV": "How far joining raises the film's levels against the substrate's, from where a common vacuum level puts them."}, "search": ["the learned potential PET-MAD, with D3's dispersion, relaxed 48 placings of 3 pairs of endings, and has a work of separation of 1.45 J/m² for this one", "In₄Sn₃O₁₂ ends, before relaxing and in one cell of its face, in InO₂, SnO at 0.7 Å, O at 1.5 Å, InO at 1.9 Å", "Al₂Ge₂O₇ ends, before relaxing and in one cell of its face, in O₄, Ge₂ at 0.3 Å, Al₂ at 0.8 Å, O₂ at 1.3 Å (the cut goes through a plane of Ge₄O₄, and leaves it partly filled, with Ge₂)"], "other_endings": ["in the same DFT with In₄Sn₃O₁₂ ending in SnO₂, InO at 0.6 Å, O at 1.4 Å, InO at 1.9 Å, which ranks 0.10 J/m² behind: valence offset +0.22 eV, conduction offset +3.09 eV, dipole +1.58 eV and work of separation 1.22 J/m², with a bare ionisation energy of 8.17 eV for In₄Sn₃O₁₂ and Ge–O nearest across (its joined cell's furthest atom, of O, moved 2.08 Å; less sure, for a rearranged joined cell and the start of a reaction or of mixing)", "in the same DFT with In₄Sn₃O₁₂ ending in InO, O at 0.5 Å, SnO at 1.3 Å, InO₂ at 1.9 Å (the cut goes through a plane of InO₂, and leaves it partly filled, with InO), which ranks 0.22 J/m² behind: valence offset +0.55 eV, conduction offset +3.42 eV, dipole +1.58 eV and work of separation 1.21 J/m², with a bare ionisation energy of 8.51 eV for In₄Sn₃O₁₂ and Ge–O nearest across (its joined cell's furthest atom, of O, moved 1.33 Å; less sure, for a rearranged joined cell)"], "bonding": "shortest distance across 1.75 Å (Ge–O, the film's atom first); contacts within 1.17 times their covalent radii and 0.7 Å of both atoms' shortest: Ge–O 2.6 per nm² at 1.75–1.76 Å, Al–O 1.3 per nm² at 1.91 Å, O–In 2.6 per nm² at 2.04–2.05 Å, O–Sn 2.6 per nm² at 2.14 Å", "structure": {"cell_A": [[5.167, 6.184, 0.0], [-7.189, 6.184, 0.0], [0.0, 0.0, 57.6]], "symbols": "O O In Sn O O In O O Sn O O In O In O Sn O O O O Sn O In O In O O Sn O O In O O Sn In O O O O In Sn O O In O O Sn O O In O In O Sn O O O O Sn O In O In O O Sn O O In O O Sn In O O O O In Sn O O In O O Sn O O In O In O Sn O O O O Sn O In O In O O Sn O O In O O Sn In O O O O In Sn O O In O O Sn O O In O In O Sn O O O O Sn O In O In O O Sn O O In O O Sn In O O O O O O Ge Ge Al Al O O O O O O Al Al O O O O Ge Ge Ge Ge O O O O Al Al O O O O O O Al Al O O O O Ge Ge Ge Ge O O O O Al Al O O O O O O Al Al O O O O Ge Ge Ge Ge O O O O Al Al O O O O O O Al Al O O O O Ge Ge Ge Ge O O O O Al Al O O O O O O Al Al O O O O Ge Ge Ge Ge O O O O Al Al O O O O O O Al Al Ge Ge O O O O", "substrate_atoms": 152, "positions_from_the_learned_potential_A": [[-2.74, 11.33, 6.64], [-5.38, 6.7, 6.89], [2.72, 6.0, 7.02], [1.92, 2.3, 7.81], [-3.28, 8.29, 7.44], [1.47, 4.24, 7.96], [-0.52, 5.46, 8.25], [0.37, 1.51, 8.83], [3.3, 6.16, 9.11], [-2.54, 8.14, 9.35], [-2.2, 10.11, 9.7], [-4.52, 8.65, 9.81], [2.34, 4.61, 10.11], [0.51, 5.73, 10.32], [-5.87, 7.65, 11.17], [-1.85, 7.93, 11.28], [-0.62, 4.43, 11.64], [3.56, 5.1, 11.76], [1.22, 3.58, 11.81], [-4.33, 7.72, 12.76], [-6.66, 6.21, 12.81], [-2.49, 6.87, 12.91], [-2.26, 9.63, 13.36], [2.75, 3.62, 13.42], [2.53, 5.56, 14.19], [-5.51, 6.76, 14.5], [1.41, 2.71, 14.77], [-1.88, 7.4, 14.84], [-0.5, 3.19, 15.28], [-0.28, 5.2, 15.66], [-3.45, 9.75, 15.9], [3.54, 5.77, 16.09], [-4.48, 7.01, 16.41], [0.32, 2.93, 17.16], [-4.79, 8.86, 17.22], [0.42, 5.59, 17.7], [2.31, 4.69, 17.88], [-1.66, 6.21, 17.88], [-5.54, 7.51, 18.77], [-3.33, 9.03, 18.78], [-1.44, 8.13, 18.95], [3.76, 4.86, 19.44], [-0.33, 4.61, 19.49], [-2.72, 6.71, 20.24], [-4.57, 7.95, 20.56], [2.43, 3.97, 20.75], [0.27, 2.34, 21.0], [0.49, 4.35, 21.37], [-5.32, 6.32, 21.82], [-2.43, 11.01, 21.88], [-1.69, 6.97, 22.15], [-3.55, 8.16, 22.46], [-3.77, 10.1, 23.23], [1.24, 4.09, 23.3], [-4.7, 6.85, 23.74], [0.48, 1.33, 23.84], [3.3, 6.0, 23.89], [-2.28, 10.14, 24.88], [-4.6, 8.62, 24.89], [0.58, 3.11, 24.96], [0.86, 5.86, 25.42], [4.85, 6.03, 25.5], [-1.64, 7.97, 26.31], [-3.5, 9.11, 26.62], [3.48, 5.09, 26.91], [1.19, 3.64, 26.88], [1.57, 5.6, 27.36], [-4.55, 7.61, 27.75], [-0.34, 5.93, 27.8], [0.45, 2.04, 28.16], [-2.69, 9.39, 28.68], [2.43, 5.65, 29.32], [-2.78, 11.35, 28.99], [-3.79, 7.69, 29.79], [-1.81, 7.07, 29.62], [1.41, 3.03, 29.76], [-1.73, 5.15, 6.64], [0.8, 6.7, 6.89], [-3.46, 6.0, 7.02], [0.91, 8.49, 7.81], [-2.27, 2.1, 7.44], [-4.71, 4.24, 7.96], [-1.53, 11.65, 8.25], [-0.64, 7.69, 8.83], [-2.88, 6.16, 9.11], [-1.52, 1.96, 9.35], [-1.19, 3.92, 9.7], [1.66, 8.65, 9.81], [-3.84, 4.61, 10.11], [-5.67, 5.73, 10.32], [0.3, 7.65, 11.17], [-0.84, 1.75, 11.28], [-1.63, 10.61, 11.64], [-2.62, 5.1, 11.76], [0.21, 9.77, 11.81], [1.85, 7.72, 12.76], [-0.49, 6.21, 12.81], [3.68, 6.87, 12.91], [-1.25, 3.45, 13.36], [-3.43, 3.62, 13.42], [-3.65, 5.56, 14.19], [0.67, 6.76, 14.5], [0.4, 8.9, 14.77], [-0.87, 1.21, 14.84], [-1.51, 9.38, 15.28], [-1.29, 11.39, 15.66], [-2.44, 3.56, 15.9], [-2.63, 5.77, 16.09], [1.7, 7.01, 16.41], [-0.7, 9.11, 17.16], [1.39, 8.86, 17.22], [-5.76, 5.59, 17.7], [-3.87, 4.69, 17.88], [4.52, 6.21, 17.88], [0.64, 7.51, 18.77], [-2.32, 2.85, 18.78], [-0.43, 1.95, 18.95], [-2.41, 4.86, 19.44], [-1.34, 10.79, 19.49], [3.46, 6.71, 20.24], [1.61, 7.95, 20.56], [-3.75, 3.97, 20.75], [-0.74, 8.52, 21.0], [-0.52, 10.53, 21.37], [0.86, 6.32, 21.82], [-1.42, 4.83, 21.88], [-0.68, 0.78, 22.15], [2.63, 8.16, 22.46], [-2.76, 3.92, 23.23], [0.23, 10.27, 23.3], [1.47, 6.85, 23.74], [-0.53, 7.51, 23.84], [-2.87, 6.0, 23.89], [-1.25, 3.96, 24.86], [1.57, 8.64, 24.87], [-0.45, 9.29, 24.97], [-5.33, 5.83, 25.39], [-1.32, 6.05, 25.47], [-0.6, 1.8, 26.27], [-2.47, 2.92, 26.57], [-2.69, 5.11, 26.84], [0.13, 9.79, 26.9], [-4.65, 5.57, 27.31], [1.68, 7.62, 27.72], [-6.59, 5.96, 27.72], [-0.6, 8.18, 28.23], [-1.58, 3.18, 28.54], [-3.85, 5.4, 29.17], [-1.83, 5.18, 28.88], [2.48, 7.79, 29.78], [-0.51, 0.85, 29.84], [0.52, 8.97, 29.82], [-3.12, 7.47, 50.91], [2.67, 6.93, 50.89], [2.54, 3.94, 50.95], [-0.19, 8.02, 50.96], [-3.97, 8.77, 50.16], [1.24, 7.56, 50.15], [-1.64, 7.87, 50.07], [2.48, 5.4, 50.07], [0.8, 5.88, 49.47], [-2.36, 9.46, 49.48], [-5.06, 8.18, 48.93], [1.63, 8.75, 48.92], [2.88, 5.37, 48.29], [-1.53, 7.47, 48.3], [-1.9, 9.46, 47.73], [0.92, 5.41, 47.72], [-1.67, 11.35, 47.55], [-0.9, 4.88, 47.53], [-0.8, 1.65, 47.57], [-3.68, 5.59, 47.6], [1.2, 8.55, 47.24], [-4.92, 8.62, 47.24], [4.09, 6.17, 47.26], [-2.1, 6.15, 47.26], [1.03, 6.9, 46.8], [-3.33, 9.08, 46.8], [-0.21, 9.59, 47.01], [1.04, 3.7, 47.02], [-5.2, 5.34, 46.78], [-0.82, 3.22, 46.78], [-2.68, 3.11, 46.29], [-5.41, 7.22, 46.29], [3.61, 5.75, 45.64], [-1.8, 6.7, 45.63], [-0.7, 3.19, 44.96], [-5.16, 5.24, 44.97], [-5.35, 7.12, 44.47], [-2.55, 3.06, 44.46], [2.0, 2.87, 44.26], [0.76, 8.78, 44.24], [0.89, 5.52, 44.25], [-2.01, 9.46, 44.26], [-2.29, 6.3, 44.01], [3.9, 6.31, 44.01], [0.58, 3.87, 43.95], [-0.44, 10.05, 43.94], [-2.6, 4.65, 43.7], [0.31, 0.7, 43.69], [-3.71, 7.3, 43.69], [2.7, 7.57, 43.71], [-3.55, 9.23, 43.48], [0.84, 7.1, 43.49], [-1.0, 6.97, 42.99], [3.46, 4.93, 42.99], [0.07, 3.45, 42.33], [-0.11, 10.6, 42.32], [0.96, 7.08, 41.67], [-3.5, 9.12, 41.67], [3.51, 4.82, 41.18], [-0.88, 6.95, 41.17], [3.67, 6.75, 40.96], [-2.74, 6.48, 40.95], [-2.61, 3.22, 40.95], [-5.52, 7.16, 40.97], [-0.62, 10.18, 40.71], [0.4, 4.0, 40.71], [2.25, 7.75, 40.65], [-3.94, 7.74, 40.65], [-0.93, 8.53, 40.41], [1.97, 4.59, 40.39], [-2.05, 11.18, 40.39], [-0.8, 5.27, 40.41], [0.14, 0.74, 40.18], [-2.66, 4.8, 40.19], [-4.51, 4.67, 39.69], [-0.04, 2.63, 39.69], [1.73, 7.33, 39.04], [-3.61, 8.3, 39.03], [-2.54, 4.77, 38.37], [0.19, 0.64, 38.37], [0.01, 2.52, 37.88], [-4.39, 4.64, 37.87], [0.17, 4.45, 37.67], [-1.07, 10.36, 37.65], [-0.95, 7.1, 37.66], [3.34, 4.86, 37.67], [-4.12, 7.88, 37.41], [2.06, 7.89, 37.42], [-1.26, 5.45, 37.35], [-2.27, 11.62, 37.35], [-4.43, 6.22, 37.11], [-1.53, 2.28, 37.09], [1.64, 2.69, 37.1], [0.86, 9.15, 37.12], [1.8, 4.63, 36.89], [-0.99, 8.68, 36.9], [-2.86, 8.51, 36.36], [1.66, 6.51, 36.39], [-1.84, 5.14, 35.76], [-1.99, 12.15, 35.72], [-0.88, 8.68, 35.08], [1.85, 4.53, 35.08], [1.72, 6.44, 34.56], [-2.76, 8.46, 34.51], [1.86, 8.34, 34.3], [-4.59, 8.03, 34.17], [-4.45, 4.85, 34.33], [-0.15, 2.52, 34.55], [-2.45, 11.68, 34.11], [-1.4, 5.65, 34.17], [0.41, 9.36, 34.06], [1.38, 3.14, 34.05], [-2.86, 10.05, 33.8], [0.14, 6.28, 33.84], [3.36, 6.54, 33.7], [-2.62, 6.82, 33.62], [-1.55, 2.22, 33.43], [-4.47, 6.33, 33.22], [-6.36, 6.05, 33.01], [-1.67, 4.16, 33.28], [-0.41, 9.09, 32.49], [1.51, 4.08, 32.5], [-4.84, 7.24, 31.49], [-2.62, 2.39, 31.68], [-2.36, 4.11, 31.72], [-6.58, 6.74, 31.35], [0.53, 3.5, 31.19], [-0.02, 10.05, 31.09], [-0.16, 2.09, 32.0], [-3.88, 4.91, 31.72], [-0.92, 4.55, 30.74], [-1.34, 11.15, 30.59]], "relaxed_positions_A": [[-2.74, 11.33, 6.64], [-5.38, 6.7, 6.89], [2.72, 6.0, 7.02], [1.92, 2.3, 7.81], [-3.28, 8.29, 7.44], [1.47, 4.24, 7.96], [-0.52, 5.46, 8.25], [0.37, 1.51, 8.83], [3.3, 6.16, 9.11], [-2.54, 8.14, 9.35], [-2.2, 10.11, 9.7], [-4.52, 8.65, 9.81], [2.34, 4.61, 10.11], [0.51, 5.73, 10.32], [-5.87, 7.65, 11.17], [-1.85, 7.93, 11.28], [-0.62, 4.43, 11.64], [3.56, 5.1, 11.76], [1.22, 3.58, 11.81], [-4.33, 7.72, 12.76], [-6.66, 6.21, 12.81], [-2.49, 6.87, 12.91], [-2.26, 9.63, 13.36], [2.75, 3.62, 13.42], [2.53, 5.56, 14.19], [-5.51, 6.76, 14.5], [1.41, 2.71, 14.77], [-1.88, 7.4, 14.84], [-0.5, 3.19, 15.28], [-0.28, 5.2, 15.66], [-3.45, 9.75, 15.9], [3.54, 5.77, 16.09], [-4.48, 7.01, 16.41], [0.32, 2.93, 17.16], [-4.79, 8.86, 17.22], [0.42, 5.59, 17.7], [2.31, 4.69, 17.88], [-1.66, 6.21, 17.88], [-5.54, 7.51, 18.77], [-3.33, 9.03, 18.78], [-1.44, 8.13, 18.95], [3.76, 4.86, 19.44], [-0.33, 4.61, 19.49], [-2.72, 6.71, 20.24], [-4.57, 7.95, 20.56], [2.43, 3.97, 20.75], [0.27, 2.34, 21.0], [0.49, 4.35, 21.37], [-5.32, 6.32, 21.82], [-2.43, 11.01, 21.88], [-1.69, 6.97, 22.15], [-3.55, 8.16, 22.46], [-3.77, 10.1, 23.23], [1.24, 4.09, 23.3], [-4.7, 6.85, 23.74], [0.48, 1.33, 23.84], [3.3, 6.0, 23.89], [-2.28, 10.14, 24.86], [-4.6, 8.61, 24.89], [0.58, 3.1, 24.97], [0.87, 5.86, 25.41], [4.84, 6.02, 25.51], [-1.64, 7.97, 26.3], [-3.5, 9.1, 26.63], [3.47, 5.08, 26.9], [1.18, 3.63, 26.88], [1.57, 5.6, 27.37], [-4.56, 7.6, 27.75], [-0.35, 5.91, 27.78], [0.44, 2.04, 28.16], [-2.68, 9.38, 28.68], [2.44, 5.64, 29.31], [-2.77, 11.34, 29.0], [-3.8, 7.68, 29.8], [-1.82, 7.06, 29.6], [1.41, 3.03, 29.75], [-1.73, 5.15, 6.64], [0.8, 6.7, 6.89], [-3.46, 6.0, 7.02], [0.91, 8.49, 7.81], [-2.27, 2.1, 7.44], [-4.71, 4.24, 7.96], [-1.53, 11.65, 8.25], [-0.64, 7.69, 8.83], [-2.88, 6.16, 9.11], [-1.52, 1.96, 9.35], [-1.19, 3.92, 9.7], [1.66, 8.65, 9.81], [-3.84, 4.61, 10.11], [-5.67, 5.73, 10.32], [0.3, 7.65, 11.17], [-0.84, 1.75, 11.28], [-1.63, 10.61, 11.64], [-2.62, 5.1, 11.76], [0.21, 9.77, 11.81], [1.85, 7.72, 12.76], [-0.49, 6.21, 12.81], [3.68, 6.87, 12.91], [-1.25, 3.45, 13.36], [-3.43, 3.62, 13.42], [-3.65, 5.56, 14.19], [0.67, 6.76, 14.5], [0.4, 8.9, 14.77], [-0.87, 1.21, 14.84], [-1.51, 9.38, 15.28], [-1.29, 11.39, 15.66], [-2.44, 3.56, 15.9], [-2.63, 5.77, 16.09], [1.7, 7.01, 16.41], [-0.7, 9.11, 17.16], [1.39, 8.86, 17.22], [-5.76, 5.59, 17.7], [-3.87, 4.69, 17.88], [4.52, 6.21, 17.88], [0.64, 7.51, 18.77], [-2.32, 2.85, 18.78], [-0.43, 1.95, 18.95], [-2.41, 4.86, 19.44], [-1.34, 10.79, 19.49], [3.46, 6.71, 20.24], [1.61, 7.95, 20.56], [-3.75, 3.97, 20.75], [-0.74, 8.52, 21.0], [-0.52, 10.53, 21.37], [0.86, 6.32, 21.82], [-1.42, 4.83, 21.88], [-0.68, 0.78, 22.15], [2.63, 8.16, 22.46], [-2.76, 3.92, 23.23], [0.23, 10.27, 23.3], [1.47, 6.85, 23.74], [-0.53, 7.51, 23.84], [-2.87, 6.0, 23.89], [-1.24, 3.96, 24.84], [1.57, 8.63, 24.87], [-0.45, 9.29, 24.98], [-5.33, 5.82, 25.38], [-1.31, 6.04, 25.48], [-0.6, 1.79, 26.26], [-2.47, 2.91, 26.57], [-2.7, 5.1, 26.82], [0.13, 9.78, 26.89], [-4.65, 5.57, 27.3], [1.67, 7.61, 27.72], [-6.6, 5.93, 27.7], [-0.61, 8.18, 28.23], [-1.58, 3.17, 28.53], [-3.86, 5.38, 29.15], [-1.84, 5.17, 28.88], [2.48, 7.79, 29.78], [-0.5, 0.85, 29.82], [0.51, 8.96, 29.81], [-3.13, 7.49, 50.91], [2.66, 6.94, 50.89], [2.54, 3.96, 50.95], [-0.2, 8.04, 50.96], [-3.97, 8.79, 50.16], [1.23, 7.58, 50.15], [-1.65, 7.89, 50.07], [2.47, 5.42, 50.07], [0.79, 5.89, 49.47], [-2.37, 9.48, 49.48], [-5.07, 8.19, 48.93], [1.62, 8.76, 48.92], [2.88, 5.39, 48.29], [-1.54, 7.49, 48.3], [-1.91, 9.47, 47.73], [0.91, 5.42, 47.72], [-1.68, 11.36, 47.55], [-0.91, 4.9, 47.53], [-0.8, 1.66, 47.57], [-3.69, 5.6, 47.6], [1.19, 8.56, 47.24], [-4.93, 8.64, 47.24], [4.08, 6.18, 47.26], [-2.11, 6.17, 47.26], [1.02, 6.91, 46.8], [-3.33, 9.1, 46.8], [-0.22, 9.6, 47.01], [1.03, 3.71, 47.02], [-5.21, 5.36, 46.78], [-0.83, 3.23, 46.78], [-2.69, 3.13, 46.29], [-5.42, 7.24, 46.29], [3.6, 5.76, 45.64], [-1.81, 6.72, 45.63], [-0.71, 3.21, 44.96], [-5.17, 5.26, 44.97], [-5.35, 7.14, 44.47], [-2.56, 3.08, 44.46], [1.99, 2.89, 44.26], [0.75, 8.8, 44.24], [0.88, 5.54, 44.25], [-2.02, 9.48, 44.26], [-2.3, 6.32, 44.01], [3.89, 6.32, 44.01], [0.57, 3.89, 43.95], [-0.45, 10.06, 43.94], [-2.61, 4.66, 43.7], [0.3, 0.72, 43.69], [-3.72, 7.31, 43.69], [2.69, 7.59, 43.71], [-3.56, 9.25, 43.48], [0.83, 7.12, 43.49], [-1.01, 6.99, 42.99], [3.45, 4.94, 42.99], [0.06, 3.47, 42.33], [-0.12, 10.62, 42.32], [0.95, 7.09, 41.67], [-3.51, 9.14, 41.67], [3.5, 4.84, 41.18], [-0.89, 6.96, 41.17], [3.66, 6.77, 40.96], [-2.75, 6.5, 40.95], [-2.62, 3.24, 40.95], [-5.52, 7.18, 40.97], [-0.63, 10.2, 40.71], [0.39, 4.02, 40.71], [2.24, 7.77, 40.65], [-3.95, 7.76, 40.65], [-0.94, 8.54, 40.41], [1.96, 4.6, 40.39], [-2.06, 11.19, 40.39], [-0.81, 5.28, 40.41], [0.13, 0.76, 40.18], [-2.67, 4.82, 40.19], [-4.51, 4.69, 39.69], [-0.05, 2.64, 39.69], [1.72, 7.35, 39.04], [-3.62, 8.31, 39.03], [-2.55, 4.79, 38.37], [0.18, 0.65, 38.37], [-0.0, 2.53, 37.88], [-4.39, 4.66, 37.87], [0.16, 4.47, 37.67], [-1.08, 10.38, 37.65], [-0.95, 7.12, 37.66], [3.33, 4.87, 37.67], [-4.13, 7.9, 37.41], [2.05, 7.9, 37.42], [-1.26, 5.46, 37.35], [-2.28, 11.64, 37.35], [-4.44, 6.24, 37.11], [-1.54, 2.3, 37.09], [1.63, 2.71, 37.1], [0.85, 9.16, 37.12], [1.79, 4.64, 36.89], [-1.0, 8.7, 36.9], [-2.87, 8.52, 36.35], [1.65, 6.53, 36.38], [-1.83, 5.15, 35.75], [-2.0, 12.14, 35.71], [-0.89, 8.69, 35.07], [1.85, 4.54, 35.07], [1.71, 6.45, 34.56], [-2.76, 8.48, 34.51], [1.86, 8.35, 34.3], [-4.59, 8.04, 34.16], [-4.44, 4.86, 34.31], [-0.14, 2.52, 34.54], [-2.46, 11.67, 34.11], [-1.4, 5.67, 34.17], [0.42, 9.37, 34.06], [1.38, 3.15, 34.06], [-2.87, 10.06, 33.77], [0.15, 6.3, 33.82], [3.35, 6.55, 33.7], [-2.62, 6.84, 33.61], [-1.56, 2.23, 33.45], [-4.48, 6.35, 33.24], [-6.37, 6.05, 33.0], [-1.65, 4.17, 33.27], [-0.4, 9.09, 32.49], [1.51, 4.08, 32.49], [-4.86, 7.25, 31.49], [-2.64, 2.4, 31.67], [-2.35, 4.11, 31.72], [-6.58, 6.75, 31.35], [0.53, 3.5, 31.19], [-0.01, 10.05, 31.09], [-0.18, 2.08, 31.98], [-3.87, 4.93, 31.69], [-0.92, 4.55, 30.71], [-1.35, 11.15, 30.58]], "largest_force_eV_per_A": 0.043}, "notes_on_the_results": {"warnings": ["Al₂Ge₂O₇'s bare levels, and so the dipole, are those of its partly filled plane, and may be far from a real surface's. So may the line-up, where the crystals hardly bond.", "The joined cell has rearranged, moving an atom of O in Al₂Ge₂O₇ by 1.9 Å, and another search could end elsewhere."]}, "run_times": ["structure search with the learned potential PET-MAD and D3 (284 atoms): 1,102 s on 16 vCPUs (Intel Xeon).", "r²SCAN+rVV10 potentials and edges of a bulk crystal in our DFT code, 2 runs (22 to 38 atoms): 6 to 14 s each on 16 vCPUs (AMD EPYC).", "HSE06 band edges of a bulk crystal in our DFT code, 2 runs (22 to 38 atoms): 12 to 17 s each on 60 vCPUs (AMD EPYC).", "r²SCAN+rVV10 relaxation of a slab in our DFT code, 7 runs (132 to 284 atoms): 73 to 956 s each on 16 vCPUs (AMD EPYC).", "r²SCAN+rVV10 single point of a slab in our DFT code, 7 runs (132 to 284 atoms): 52 to 421 s each on 16 vCPUs (AMD EPYC)."]}